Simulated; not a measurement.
{"series": "Ta clusters on bare RuAl(110)", "what_changes": "the number of atoms", "about": "These values are gathered from the members' own records, and the series may have further members that aren't given here. A pair of members is compared in the methods that have both. The methods disagree on it if two put it in opposite orders, each by more than any stated margin, and it's otherwise too close to tell if one is within that margin. Signs are counted likewise. A percentage is null where the mean size is within the margin. Agreement between methods doesn't show that they're right.", "quantities": [{"quantity": "binding of the last atom, against a lone adatom, in eV", "methods_and_checks": ["Slab DFT in our DFT code, on the lowest flat and heaped clusters that a search with learned potentials and DFT found. Each semilocal method relaxed those, and any hybrid's or VASP's values are single points. A positive binding is a gain. One that breaks or much stretches a bond of the slab counts as reacted, and is used only where no other was found, or where most clusters react. A cluster is heaped if an atom sits on top of others, or stands over 1.2 Å above one and clearly further from the slab, so an upright one counts. Any other is called flat, and can be tilted, puckered or even three-dimensional. Either may be a saddle. This method missed our own marks against measurements. In r²SCAN+rVV10, dimers' binding on metals had a median error of 47% (0.09 eV; always guessing the measured median gives 34%), too strong in 6 of 14, with the right sign in 10 of 11 changes over 0.1 eV. Lone atoms' binding, nearly all on metals, had a median error of 26% (0.53 eV; always guessing the measured median gives 15%), too strong in 21 of 26, with the right sign in 48 of 62 changes over 0.1 eV. Whether the flat cluster of six is the lower gave the observed wetting in 50 of 59 pairs, and wrongly said 'wets' in 9 and 'does not wet' in 0, while guessing that metals alone are wetted gets 50. No nitride, silica or passivated face was among these. The search can miss a form's lowest cluster, and the slab, its mesh or a sheet's cell can be too small. A search of twice the effort from another seed, on 25 random pairs whose surface mostly stays intact, ended over 0.1 eV lower for 8 of 129 structures and as much higher for 1 (by at most 1.2 eV, or 11% of that one's binding against free atoms). It found 6 forms that the first hadn't, and missed 3. With a denser mesh (and a metal one layer thicker) or a wider sheet, the binding per atom of 12 clusters of four against free atoms moved by at most 0.09 eV (2%). Heaped less flat moved by at most 0.11 eV (10% of its mean size), but for one case whose new search missed the lowest heap, by 2.0 eV."], "members": [{"member": "2 atoms", "note": "Its own record lists doubts.", "PBEsol": -0.57, "RPBE": -0.59}, {"member": "3 atoms", "note": "Its own record lists doubts.", "PBEsol": 0.11, "RPBE": 0.28}, {"member": "4 atoms", "note": "Its own record lists doubts.", "PBEsol": 0.03, "RPBE": 0.13}, {"member": "5 atoms", "note": "Its own record lists doubts.", "PBEsol": 0.25, "RPBE": 0.18}, {"member": "6 atoms", "note": "Its own record lists doubts.", "PBEsol": -0.03, "RPBE": 0.13}]}, {"quantity": "energy per atom over the bulk metal, in eV", "methods_and_checks": ["Slab DFT in our DFT code, on the lowest flat and heaped clusters that a search with learned potentials and DFT found. Each semilocal method relaxed those, and any hybrid's or VASP's values are single points. A positive binding is a gain. One that breaks or much stretches a bond of the slab counts as reacted, and is used only where no other was found, or where most clusters react. A cluster is heaped if an atom sits on top of others, or stands over 1.2 Å above one and clearly further from the slab, so an upright one counts. Any other is called flat, and can be tilted, puckered or even three-dimensional. Either may be a saddle. This method missed our own marks against measurements. In r²SCAN+rVV10, dimers' binding on metals had a median error of 47% (0.09 eV; always guessing the measured median gives 34%), too strong in 6 of 14, with the right sign in 10 of 11 changes over 0.1 eV. Lone atoms' binding, nearly all on metals, had a median error of 26% (0.53 eV; always guessing the measured median gives 15%), too strong in 21 of 26, with the right sign in 48 of 62 changes over 0.1 eV. Whether the flat cluster of six is the lower gave the observed wetting in 50 of 59 pairs, and wrongly said 'wets' in 9 and 'does not wet' in 0, while guessing that metals alone are wetted gets 50. No nitride, silica or passivated face was among these. The search can miss a form's lowest cluster, and the slab, its mesh or a sheet's cell can be too small. A search of twice the effort from another seed, on 25 random pairs whose surface mostly stays intact, ended over 0.1 eV lower for 8 of 129 structures and as much higher for 1 (by at most 1.2 eV, or 11% of that one's binding against free atoms). It found 6 forms that the first hadn't, and missed 3. With a denser mesh (and a metal one layer thicker) or a wider sheet, the binding per atom of 12 clusters of four against free atoms moved by at most 0.09 eV (2%). Heaped less flat moved by at most 0.11 eV (10% of its mean size), but for one case whose new search missed the lowest heap, by 2.0 eV."], "members": [{"member": "2 atoms", "note": "Its own record lists doubts.", "PBEsol": 0.96, "r²SCAN+rVV10": 1.03, "RPBE": 1.05}, {"member": "3 atoms", "note": "Its own record lists doubts.", "PBEsol": 0.83, "r²SCAN+rVV10": 0.84, "RPBE": 0.86}, {"member": "4 atoms", "note": "Its own record lists doubts.", "PBEsol": 0.79, "r²SCAN+rVV10": 0.8, "RPBE": 0.8}, {"member": "5 atoms", "note": "Its own record lists doubts.", "PBEsol": 0.71, "r²SCAN+rVV10": 0.73, "RPBE": 0.76}, {"member": "6 atoms", "note": "Its own record lists doubts.", "PBEsol": 0.71, "r²SCAN+rVV10": 0.72, "RPBE": 0.73}], "agreement": {"margin": 0.04, "all methods": {"on_each_member's_sign": {"agree": 5, "disagree": 0}, "on_each_pair's_order": {"agree": 7, "disagree": 0, "too_close_to_tell": 3}}, "r²SCAN+rVV10 against PBEsol": {"on_each_member's_sign": {"agree": 5, "disagree": 0}, "on_each_pair's_order": {"agree": 8, "disagree": 0, "too_close_to_tell": 2}, "mean_difference": 0.024, "mean_absolute_difference_as_percent_of_the_mean_size": 3.0, "mean_absolute_difference_in_changes_between_members_as_percent_of_their_mean_size": 21.0}, "RPBE against PBEsol": {"on_each_member's_sign": {"agree": 5, "disagree": 0}, "on_each_pair's_order": {"agree": 7, "disagree": 0, "too_close_to_tell": 3}, "mean_difference": 0.04, "mean_absolute_difference_as_percent_of_the_mean_size": 5.0, "mean_absolute_difference_in_changes_between_members_as_percent_of_their_mean_size": 30.6}}}, {"quantity": "heaped less flat, for the whole cluster (positive if flat is lower), in eV", "methods_and_checks": ["Slab DFT in our DFT code, on the lowest flat and heaped clusters that a search with learned potentials and DFT found. Each semilocal method relaxed those, and any hybrid's or VASP's values are single points. A positive binding is a gain. One that breaks or much stretches a bond of the slab counts as reacted, and is used only where no other was found, or where most clusters react. A cluster is heaped if an atom sits on top of others, or stands over 1.2 Å above one and clearly further from the slab, so an upright one counts. Any other is called flat, and can be tilted, puckered or even three-dimensional. Either may be a saddle. This method missed our own marks against measurements. In r²SCAN+rVV10, dimers' binding on metals had a median error of 47% (0.09 eV; always guessing the measured median gives 34%), too strong in 6 of 14, with the right sign in 10 of 11 changes over 0.1 eV. Lone atoms' binding, nearly all on metals, had a median error of 26% (0.53 eV; always guessing the measured median gives 15%), too strong in 21 of 26, with the right sign in 48 of 62 changes over 0.1 eV. Whether the flat cluster of six is the lower gave the observed wetting in 50 of 59 pairs, and wrongly said 'wets' in 9 and 'does not wet' in 0, while guessing that metals alone are wetted gets 50. No nitride, silica or passivated face was among these. The search can miss a form's lowest cluster, and the slab, its mesh or a sheet's cell can be too small. A search of twice the effort from another seed, on 25 random pairs whose surface mostly stays intact, ended over 0.1 eV lower for 8 of 129 structures and as much higher for 1 (by at most 1.2 eV, or 11% of that one's binding against free atoms). It found 6 forms that the first hadn't, and missed 3. With a denser mesh (and a metal one layer thicker) or a wider sheet, the binding per atom of 12 clusters of four against free atoms moved by at most 0.09 eV (2%). Heaped less flat moved by at most 0.11 eV (10% of its mean size), but for one case whose new search missed the lowest heap, by 2.0 eV."], "members": [{"member": "4 atoms", "note": "Its own record lists doubts.", "PBEsol": 2.05, "r²SCAN+rVV10": 2.1, "RPBE": 1.64}, {"member": "5 atoms", "note": "Its own record lists doubts.", "PBEsol": 0.58, "r²SCAN+rVV10": 0.78, "RPBE": 0.2}, {"member": "6 atoms", "note": "Its own record lists doubts.", "PBEsol": 0.52, "r²SCAN+rVV10": 0.6, "RPBE": 0.27}], "agreement": {"margin": 0.05, "all methods": {"on_each_member's_sign": {"agree": 3, "disagree": 0}, "on_each_pair's_order": {"agree": 2, "disagree": 1}}, "r²SCAN+rVV10 against PBEsol": {"on_each_member's_sign": {"agree": 3, "disagree": 0}, "on_each_pair's_order": {"agree": 3, "disagree": 0}, "mean_difference": 0.11, "mean_absolute_difference_as_percent_of_the_mean_size": 10.5, "mean_absolute_difference_in_changes_between_members_as_percent_of_their_mean_size": 9.8}, "RPBE against PBEsol": {"on_each_member's_sign": {"agree": 3, "disagree": 0}, "on_each_pair's_order": {"agree": 2, "disagree": 1}, "mean_difference": -0.347, "mean_absolute_difference_as_percent_of_the_mean_size": 33.0, "mean_absolute_difference_in_changes_between_members_as_percent_of_their_mean_size": 10.5}}}]}